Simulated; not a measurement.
{"series": "Rh clusters on Mo(110)", "what_changes": "the number of atoms", "about": "These values are gathered from the members' own records, and the series may have further members that aren't given here. A pair of members is compared in the methods that have both. The methods disagree on it if two put it in opposite orders, each by more than any stated margin, and it's otherwise too close to tell if one is within that margin. Signs are counted likewise. A percentage is null where the mean size is within the margin. Agreement between methods doesn't show that they're right.", "quantities": [{"quantity": "binding of the last atom, against a lone adatom, in eV", "methods_and_checks": ["Slab DFT in our DFT code, on the lowest flat and heaped clusters that a search with learned potentials and DFT found. Each semilocal method relaxed those, and any hybrid's or VASP's values are single points. A positive binding is a gain. One that breaks or much stretches a bond of the slab counts as reacted, and is used only where no other was found, or where most clusters react. A cluster is heaped if an atom sits on top of others, or stands over 1.2 Å above one and clearly further from the slab, so an upright one counts. Any other is called flat, and can be tilted, puckered or even three-dimensional. Either may be a saddle. This method missed our own marks against measurements. In r²SCAN+rVV10, dimers' binding on metals had a median error of 47% (0.09 eV; always guessing the measured median gives 34%), too strong in 6 of 14, with the right sign in 10 of 11 changes over 0.1 eV. Lone atoms' binding, nearly all on metals, had a median error of 26% (0.53 eV; always guessing the measured median gives 15%), too strong in 21 of 26, with the right sign in 48 of 62 changes over 0.1 eV. Whether the flat cluster of six is the lower gave the observed wetting in 50 of 59 pairs, and wrongly said 'wets' in 9 and 'does not wet' in 0, while guessing that metals alone are wetted gets 50. No nitride, silica or passivated face was among these. The search can miss a form's lowest cluster, and the slab, its mesh or a sheet's cell can be too small. A search of twice the effort from another seed, on 25 random pairs whose surface mostly stays intact, ended over 0.1 eV lower for 8 of 129 structures and as much higher for 1 (by at most 1.2 eV, or 11% of that one's binding against free atoms). It found 6 forms that the first hadn't, and missed 3. With a denser mesh (and a metal one layer thicker) or a wider sheet, the binding per atom of 12 clusters of four against free atoms moved by at most 0.09 eV (2%). Heaped less flat moved by at most 0.11 eV (10% of its mean size), but for one case whose new search missed the lowest heap, by 2.0 eV."], "members": [{"member": "2 atoms", "r²SCAN+rVV10": 0.06, "RPBE": 0.0, "PBEsol": 0.12}, {"member": "3 atoms", "r²SCAN+rVV10": 0.23, "RPBE": 0.14, "PBEsol": 0.27}, {"member": "4 atoms", "r²SCAN+rVV10": 0.28, "RPBE": 0.19, "PBEsol": 0.31}, {"member": "5 atoms", "r²SCAN+rVV10": 0.29, "RPBE": 0.2, "PBEsol": 0.33}, {"member": "6 atoms", "r²SCAN+rVV10": 0.22, "RPBE": 0.13, "PBEsol": 0.26}], "agreement": {"margin": 0.05, "all methods": {"on_each_member's_sign": {"agree": 4, "disagree": 0, "too_close_to_tell": 1}, "on_each_pair's_order": {"agree": 6, "disagree": 0, "too_close_to_tell": 4}}, "RPBE against r²SCAN+rVV10": {"on_each_member's_sign": {"agree": 4, "disagree": 0, "too_close_to_tell": 1}, "on_each_pair's_order": {"agree": 7, "disagree": 0, "too_close_to_tell": 3}, "mean_difference": -0.084, "mean_absolute_difference_as_percent_of_the_mean_size": 38.9, "mean_absolute_difference_in_changes_between_members_as_percent_of_their_mean_size": 11.5}, "PBEsol against r²SCAN+rVV10": {"on_each_member's_sign": {"agree": 5, "disagree": 0}, "on_each_pair's_order": {"agree": 6, "disagree": 0, "too_close_to_tell": 4}, "mean_difference": 0.042, "mean_absolute_difference_as_percent_of_the_mean_size": 19.4, "mean_absolute_difference_in_changes_between_members_as_percent_of_their_mean_size": 11.5}}}, {"quantity": "energy per atom over the bulk metal, in eV", "methods_and_checks": ["Slab DFT in our DFT code, on the lowest flat and heaped clusters that a search with learned potentials and DFT found. Each semilocal method relaxed those, and any hybrid's or VASP's values are single points. A positive binding is a gain. One that breaks or much stretches a bond of the slab counts as reacted, and is used only where no other was found, or where most clusters react. A cluster is heaped if an atom sits on top of others, or stands over 1.2 Å above one and clearly further from the slab, so an upright one counts. Any other is called flat, and can be tilted, puckered or even three-dimensional. Either may be a saddle. This method missed our own marks against measurements. In r²SCAN+rVV10, dimers' binding on metals had a median error of 47% (0.09 eV; always guessing the measured median gives 34%), too strong in 6 of 14, with the right sign in 10 of 11 changes over 0.1 eV. Lone atoms' binding, nearly all on metals, had a median error of 26% (0.53 eV; always guessing the measured median gives 15%), too strong in 21 of 26, with the right sign in 48 of 62 changes over 0.1 eV. Whether the flat cluster of six is the lower gave the observed wetting in 50 of 59 pairs, and wrongly said 'wets' in 9 and 'does not wet' in 0, while guessing that metals alone are wetted gets 50. No nitride, silica or passivated face was among these. The search can miss a form's lowest cluster, and the slab, its mesh or a sheet's cell can be too small. A search of twice the effort from another seed, on 25 random pairs whose surface mostly stays intact, ended over 0.1 eV lower for 8 of 129 structures and as much higher for 1 (by at most 1.2 eV, or 11% of that one's binding against free atoms). It found 6 forms that the first hadn't, and missed 3. With a denser mesh (and a metal one layer thicker) or a wider sheet, the binding per atom of 12 clusters of four against free atoms moved by at most 0.09 eV (2%). Heaped less flat moved by at most 0.11 eV (10% of its mean size), but for one case whose new search missed the lowest heap, by 2.0 eV."], "members": [{"member": "2 atoms", "r²SCAN+rVV10": -0.23, "RPBE": -0.46, "PBEsol": -0.17}, {"member": "3 atoms", "r²SCAN+rVV10": -0.3, "RPBE": -0.51, "PBEsol": -0.24}, {"member": "4 atoms", "r²SCAN+rVV10": -0.35, "RPBE": -0.54, "PBEsol": -0.28}, {"member": "5 atoms", "r²SCAN+rVV10": -0.38, "RPBE": -0.57, "PBEsol": -0.32}, {"member": "6 atoms", "r²SCAN+rVV10": -0.38, "RPBE": -0.57, "PBEsol": -0.32}], "agreement": {"margin": 0.04, "all methods": {"on_each_member's_sign": {"agree": 5, "disagree": 0}, "on_each_pair's_order": {"agree": 6, "disagree": 0, "too_close_to_tell": 4}}, "RPBE against r²SCAN+rVV10": {"on_each_member's_sign": {"agree": 5, "disagree": 0}, "on_each_pair's_order": {"agree": 6, "disagree": 0, "too_close_to_tell": 4}, "mean_difference": -0.202, "mean_absolute_difference_as_percent_of_the_mean_size": 61.6, "mean_absolute_difference_in_changes_between_members_as_percent_of_their_mean_size": 26.3}, "PBEsol against r²SCAN+rVV10": {"on_each_member's_sign": {"agree": 5, "disagree": 0}, "on_each_pair's_order": {"agree": 6, "disagree": 0, "too_close_to_tell": 4}, "mean_difference": 0.062, "mean_absolute_difference_as_percent_of_the_mean_size": 18.9, "mean_absolute_difference_in_changes_between_members_as_percent_of_their_mean_size": 5.3}}}, {"quantity": "heaped less flat, for the whole cluster (positive if flat is lower), in eV", "methods_and_checks": ["Slab DFT in our DFT code, on the lowest flat and heaped clusters that a search with learned potentials and DFT found. Each semilocal method relaxed those, and any hybrid's or VASP's values are single points. A positive binding is a gain. One that breaks or much stretches a bond of the slab counts as reacted, and is used only where no other was found, or where most clusters react. A cluster is heaped if an atom sits on top of others, or stands over 1.2 Å above one and clearly further from the slab, so an upright one counts. Any other is called flat, and can be tilted, puckered or even three-dimensional. Either may be a saddle. This method missed our own marks against measurements. In r²SCAN+rVV10, dimers' binding on metals had a median error of 47% (0.09 eV; always guessing the measured median gives 34%), too strong in 6 of 14, with the right sign in 10 of 11 changes over 0.1 eV. Lone atoms' binding, nearly all on metals, had a median error of 26% (0.53 eV; always guessing the measured median gives 15%), too strong in 21 of 26, with the right sign in 48 of 62 changes over 0.1 eV. Whether the flat cluster of six is the lower gave the observed wetting in 50 of 59 pairs, and wrongly said 'wets' in 9 and 'does not wet' in 0, while guessing that metals alone are wetted gets 50. No nitride, silica or passivated face was among these. The search can miss a form's lowest cluster, and the slab, its mesh or a sheet's cell can be too small. A search of twice the effort from another seed, on 25 random pairs whose surface mostly stays intact, ended over 0.1 eV lower for 8 of 129 structures and as much higher for 1 (by at most 1.2 eV, or 11% of that one's binding against free atoms). It found 6 forms that the first hadn't, and missed 3. With a denser mesh (and a metal one layer thicker) or a wider sheet, the binding per atom of 12 clusters of four against free atoms moved by at most 0.09 eV (2%). Heaped less flat moved by at most 0.11 eV (10% of its mean size), but for one case whose new search missed the lowest heap, by 2.0 eV."], "members": [{"member": "4 atoms", "r²SCAN+rVV10": 2.94, "RPBE": 2.68, "PBEsol": 2.82}, {"member": "5 atoms", "r²SCAN+rVV10": 2.73, "RPBE": 2.57, "PBEsol": 2.52}, {"member": "6 atoms", "r²SCAN+rVV10": 2.91, "RPBE": 2.79, "PBEsol": 2.73}], "agreement": {"margin": 0.05, "all methods": {"on_each_member's_sign": {"agree": 3, "disagree": 0}, "on_each_pair's_order": {"agree": 2, "disagree": 1}}, "RPBE against r²SCAN+rVV10": {"on_each_member's_sign": {"agree": 3, "disagree": 0}, "on_each_pair's_order": {"agree": 2, "disagree": 0, "too_close_to_tell": 1}, "mean_difference": -0.18, "mean_absolute_difference_as_percent_of_the_mean_size": 6.3, "mean_absolute_difference_in_changes_between_members_as_percent_of_their_mean_size": 66.7}, "PBEsol against r²SCAN+rVV10": {"on_each_member's_sign": {"agree": 3, "disagree": 0}, "on_each_pair's_order": {"agree": 2, "disagree": 0, "too_close_to_tell": 1}, "mean_difference": -0.17, "mean_absolute_difference_as_percent_of_the_mean_size": 5.9, "mean_absolute_difference_in_changes_between_members_as_percent_of_their_mean_size": 42.9}}}]}